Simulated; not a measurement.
{"series": "On oxides, a metal atom takes 2 Cl and then 2 PEt₃", "what_changes": "the surface", "about": "These values are gathered from the members' own records, and the series may have further members that aren't given here. A pair of members is compared in the methods that have both. The methods disagree on it if two put it in opposite orders, each by more than any stated margin, and it's otherwise too close to tell if one is within that margin. Signs are counted likewise. A percentage is null where the mean size is within the margin. Agreement between methods doesn't show that they're right.", "quantities": [{"quantity": "the energy to take up the last ligand, in eV", "methods_and_checks": ["A model of a step in thermal atomic layer etching. Materials and reagents are varied systematically, so this pair needn't be a known or workable etch. Each value is the energy of its equation's right side less the left, so a large positive one is a very unfavourable step. What isn't in square brackets is a gas. Each gas is the one written molecule, though some would condense or form dimers, as those of Al and Ga do strongly. Plane-wave PAW DFT, with no zero-point terms. Learned potentials proposed the structures, r²SCAN+rVV10 converged them, and any other method is a single point on those. RPBE has no dispersion term, so can put a state that dispersion binds, as it does a large adsorbed molecule, far too high. This sort of step hasn't been checked against measurements on surfaces. With two or more ligands on the atom, one search alone can miss a far lower form. "], "members": [{"member": "bare MgO(100)", "note": "[Mg with 2 Cl and 1 PEt₃, 2 H] + PEt₃ → [Mg with 2 Cl and 2 PEt₃, 2 H]. With 2 Cl and 2 PEt₃, the Mg atom has moved 3.1 Å from its site, and is already partly removed. PEt₃ is triethylphosphine. By a learned potential, the surface with 2 Cl and 2 PEt₃ on its Mg atom and 2 H on its O atoms is metastable by about 0.8 eV. Its own record lists a doubt.", "r²SCAN+rVV10": -0.56, "HSE06-D3(BJ)": -0.63, "rev-vdW-DF2": -0.48, "RPBE": 0.52, "ωB97M-V": -0.65}, {"member": "bare wurtzite ZnO(10-10)", "note": "[Zn with 2 Cl and 1 PEt₃, 2 H] + PEt₃ → [Zn with 2 Cl and 2 PEt₃, 2 H]. With 2 Cl and 1 PEt₃, the Zn atom has moved 4.6 Å from its site, and is already partly removed. With 2 Cl and 2 PEt₃, the Zn atom has moved 7.0 Å from its site, and is already partly removed. With 2 Cl and 2 PEt₃, a ligand is mainly bonded to a neighbouring Zn atom. PEt₃ is triethylphosphine. By a learned potential, the surface with 2 Cl and 1 PEt₃ on its Zn atom and 2 H on its O atoms is metastable by about 0.6 eV.", "r²SCAN+rVV10": -1.35, "HSE06-D3(BJ)": -1.42, "rev-vdW-DF2": -1.13, "RPBE": 0.18, "ωB97M-V": -1.35}], "agreement": {"margin": 0.03, "all methods but RPBE": {"on_each_member's_sign": {"agree": 2, "disagree": 0}, "on_each_pair's_order": {"agree": 1, "disagree": 0}}, "all methods": {"on_each_member's_sign": {"agree": 0, "disagree": 2}, "on_each_pair's_order": {"agree": 1, "disagree": 0}}, "HSE06-D3(BJ) against r²SCAN+rVV10": {"on_each_member's_sign": {"agree": 2, "disagree": 0}, "on_each_pair's_order": {"agree": 1, "disagree": 0}, "mean_difference": -0.07, "mean_absolute_difference_as_percent_of_the_mean_size": 7.3, "mean_absolute_difference_in_changes_between_members_as_percent_of_their_mean_size": 0.0}, "rev-vdW-DF2 against r²SCAN+rVV10": {"on_each_member's_sign": {"agree": 2, "disagree": 0}, "on_each_pair's_order": {"agree": 1, "disagree": 0}, "mean_difference": 0.15, "mean_absolute_difference_as_percent_of_the_mean_size": 15.7, "mean_absolute_difference_in_changes_between_members_as_percent_of_their_mean_size": 17.7}, "ωB97M-V against r²SCAN+rVV10": {"on_each_member's_sign": {"agree": 2, "disagree": 0}, "on_each_pair's_order": {"agree": 1, "disagree": 0}, "mean_difference": -0.045, "mean_absolute_difference_as_percent_of_the_mean_size": 4.7, "mean_absolute_difference_in_changes_between_members_as_percent_of_their_mean_size": 11.4}, "RPBE against r²SCAN+rVV10": {"on_each_member's_sign": {"agree": 0, "disagree": 2}, "on_each_pair's_order": {"agree": 1, "disagree": 0}, "mean_difference": 1.31, "mean_absolute_difference_as_percent_of_the_mean_size": 136.6, "mean_absolute_difference_in_changes_between_members_as_percent_of_their_mean_size": 57.0}}}, {"quantity": "the energy for the atom to leave with its ligands, in eV", "methods_and_checks": ["A model of a step in thermal atomic layer etching. Materials and reagents are varied systematically, so this pair needn't be a known or workable etch. Each value is the energy of its equation's right side less the left, so a large positive one is a very unfavourable step. What isn't in square brackets is a gas. Each gas is the one written molecule, though some would condense or form dimers, as those of Al and Ga do strongly. Plane-wave PAW DFT, with no zero-point terms. Learned potentials proposed the structures, r²SCAN+rVV10 converged them, and any other method is a single point on those. RPBE has no dispersion term, so can put a state that dispersion binds, as it does a large adsorbed molecule, far too high. This sort of step hasn't been checked against measurements on surfaces. With two or more ligands on the atom, one search alone can miss a far lower form. "], "members": [{"member": "bare MgO(100)", "note": "[Mg with 2 Cl and 2 PEt₃, 2 H] → [vacancy, 2 H] + MgCl₂(PEt₃)₂. With 2 Cl and 2 PEt₃, the Mg atom has moved 3.1 Å from its site, and is already partly removed. By a learned potential, the surface with 2 Cl and 2 PEt₃ on its Mg atom and 2 H on its O atoms is metastable by about 0.8 eV. Its own record lists a doubt.", "r²SCAN+rVV10": 2.72, "HSE06-D3(BJ)": 3.4, "rev-vdW-DF2": 2.29, "RPBE": -0.11, "ωB97M-V": 2.89}, {"member": "bare wurtzite ZnO(10-10)", "note": "[Zn with 2 Cl and 2 PEt₃, 2 H] → [vacancy, 2 H] + ZnCl₂(PEt₃)₂. With 2 Cl and 2 PEt₃, the Zn atom has moved 7.0 Å from its site, and is already partly removed. With 2 Cl and 2 PEt₃, a ligand is mainly bonded to a neighbouring Zn atom. By a learned potential, the surface with 2 Cl and 2 PEt₃ on its Zn atom and 2 H on its O atoms is metastable by about 0.3 eV.", "r²SCAN+rVV10": 3.71, "HSE06-D3(BJ)": 3.87, "rev-vdW-DF2": 3.11, "RPBE": 0.5, "ωB97M-V": 3.8}], "agreement": {"margin": 0.03, "all methods but RPBE": {"on_each_member's_sign": {"agree": 2, "disagree": 0}, "on_each_pair's_order": {"agree": 1, "disagree": 0}}, "all methods": {"on_each_member's_sign": {"agree": 1, "disagree": 1}, "on_each_pair's_order": {"agree": 1, "disagree": 0}}, "HSE06-D3(BJ) against r²SCAN+rVV10": {"on_each_member's_sign": {"agree": 2, "disagree": 0}, "on_each_pair's_order": {"agree": 1, "disagree": 0}, "mean_difference": 0.42, "mean_absolute_difference_as_percent_of_the_mean_size": 13.1, "mean_absolute_difference_in_changes_between_members_as_percent_of_their_mean_size": 52.5}, "rev-vdW-DF2 against r²SCAN+rVV10": {"on_each_member's_sign": {"agree": 2, "disagree": 0}, "on_each_pair's_order": {"agree": 1, "disagree": 0}, "mean_difference": -0.515, "mean_absolute_difference_as_percent_of_the_mean_size": 16.0, "mean_absolute_difference_in_changes_between_members_as_percent_of_their_mean_size": 17.2}, "ωB97M-V against r²SCAN+rVV10": {"on_each_member's_sign": {"agree": 2, "disagree": 0}, "on_each_pair's_order": {"agree": 1, "disagree": 0}, "mean_difference": 0.13, "mean_absolute_difference_as_percent_of_the_mean_size": 4.0, "mean_absolute_difference_in_changes_between_members_as_percent_of_their_mean_size": 8.1}, "RPBE against r²SCAN+rVV10": {"on_each_member's_sign": {"agree": 1, "disagree": 1}, "on_each_pair's_order": {"agree": 1, "disagree": 0}, "mean_difference": -3.02, "mean_absolute_difference_as_percent_of_the_mean_size": 93.9, "mean_absolute_difference_in_changes_between_members_as_percent_of_their_mean_size": 38.4}}}, {"quantity": "the energy of the whole removal from this site, in eV", "methods_and_checks": ["A model of a step in thermal atomic layer etching. Materials and reagents are varied systematically, so this pair needn't be a known or workable etch. Each value is the energy of its equation's right side less the left, so a large positive one is a very unfavourable step. What isn't in square brackets is a gas. Each gas is the one written molecule, though some would condense or form dimers, as those of Al and Ga do strongly. Plane-wave PAW DFT, with no zero-point terms. Learned potentials proposed the structures, r²SCAN+rVV10 converged them, and any other method is a single point on those. RPBE has no dispersion term, so can put a state that dispersion binds, as it does a large adsorbed molecule, far too high. This sort of step hasn't been checked against measurements on surfaces. With two or more ligands on the atom, one search alone can miss a far lower form. "], "members": [{"member": "bare MgO(100)", "note": "[surface] + 2 HCl + 2 PEt₃ → [vacancy, 2 H] + MgCl₂(PEt₃)₂. Its own record lists a doubt.", "r²SCAN+rVV10": -1.33, "HSE06-D3(BJ)": -1.22, "rev-vdW-DF2": -1.1, "RPBE": -0.66, "ωB97M-V": -1.19}, {"member": "bare wurtzite ZnO(10-10)", "note": "[surface] + 2 HCl + 2 PEt₃ → [vacancy, 2 H] + ZnCl₂(PEt₃)₂.", "r²SCAN+rVV10": -3.6, "HSE06-D3(BJ)": -3.61, "rev-vdW-DF2": -3.35, "RPBE": -2.82, "ωB97M-V": -3.51}], "agreement": {"margin": 0.03, "all methods but RPBE": {"on_each_member's_sign": {"agree": 2, "disagree": 0}, "on_each_pair's_order": {"agree": 1, "disagree": 0}}, "all methods": {"on_each_member's_sign": {"agree": 2, "disagree": 0}, "on_each_pair's_order": {"agree": 1, "disagree": 0}}, "HSE06-D3(BJ) against r²SCAN+rVV10": {"on_each_member's_sign": {"agree": 2, "disagree": 0}, "on_each_pair's_order": {"agree": 1, "disagree": 0}, "mean_difference": 0.05, "mean_absolute_difference_as_percent_of_the_mean_size": 2.4, "mean_absolute_difference_in_changes_between_members_as_percent_of_their_mean_size": 5.3}, "rev-vdW-DF2 against r²SCAN+rVV10": {"on_each_member's_sign": {"agree": 2, "disagree": 0}, "on_each_pair's_order": {"agree": 1, "disagree": 0}, "mean_difference": 0.24, "mean_absolute_difference_as_percent_of_the_mean_size": 9.7, "mean_absolute_difference_in_changes_between_members_as_percent_of_their_mean_size": 0.9}, "ωB97M-V against r²SCAN+rVV10": {"on_each_member's_sign": {"agree": 2, "disagree": 0}, "on_each_pair's_order": {"agree": 1, "disagree": 0}, "mean_difference": 0.115, "mean_absolute_difference_as_percent_of_the_mean_size": 4.7, "mean_absolute_difference_in_changes_between_members_as_percent_of_their_mean_size": 2.2}, "RPBE against r²SCAN+rVV10": {"on_each_member's_sign": {"agree": 2, "disagree": 0}, "on_each_pair's_order": {"agree": 1, "disagree": 0}, "mean_difference": 0.725, "mean_absolute_difference_as_percent_of_the_mean_size": 29.4, "mean_absolute_difference_in_changes_between_members_as_percent_of_their_mean_size": 4.8}}}, {"quantity": "the energy of the whole removal from the bulk crystal, in eV", "methods_and_checks": ["A model of a step in thermal atomic layer etching. Materials and reagents are varied systematically, so this pair needn't be a known or workable etch. Each value is the energy of its equation's right side less the left, so a large positive one is a very unfavourable step. What isn't in square brackets is a gas. Each gas is the one written molecule, though some would condense or form dimers, as those of Al and Ga do strongly. Plane-wave PAW DFT, with no zero-point terms. Learned potentials proposed the structures, r²SCAN+rVV10 converged them, and any other method is a single point on those. RPBE has no dispersion term, so can put a state that dispersion binds, as it does a large adsorbed molecule, far too high. This sort of step hasn't been checked against measurements on surfaces. With two or more ligands on the atom, one search alone can miss a far lower form. "], "members": [{"member": "bare MgO(100)", "note": "[Mg's share of the crystal] + 2 HCl + 2 PEt₃ → MgCl₂(PEt₃)₂ + H₂O. It doesn't depend on the face. Its own record lists a doubt.", "r²SCAN+rVV10": -0.88, "HSE06-D3(BJ)": -0.86, "rev-vdW-DF2": -0.84, "RPBE": -0.88, "ωB97M-V": -0.8}, {"member": "bare wurtzite ZnO(10-10)", "note": "[Zn's share of the crystal] + 2 HCl + 2 PEt₃ → ZnCl₂(PEt₃)₂ + H₂O. It doesn't depend on the face.", "r²SCAN+rVV10": -2.36, "HSE06-D3(BJ)": -2.46, "rev-vdW-DF2": -2.25, "RPBE": -2.06, "ωB97M-V": -2.25}], "agreement": {"margin": 0.03, "all methods but RPBE": {"on_each_member's_sign": {"agree": 2, "disagree": 0}, "on_each_pair's_order": {"agree": 1, "disagree": 0}}, "all methods": {"on_each_member's_sign": {"agree": 2, "disagree": 0}, "on_each_pair's_order": {"agree": 1, "disagree": 0}}, "HSE06-D3(BJ) against r²SCAN+rVV10": {"on_each_member's_sign": {"agree": 2, "disagree": 0}, "on_each_pair's_order": {"agree": 1, "disagree": 0}, "mean_difference": -0.04, "mean_absolute_difference_as_percent_of_the_mean_size": 3.7, "mean_absolute_difference_in_changes_between_members_as_percent_of_their_mean_size": 8.1}, "rev-vdW-DF2 against r²SCAN+rVV10": {"on_each_member's_sign": {"agree": 2, "disagree": 0}, "on_each_pair's_order": {"agree": 1, "disagree": 0}, "mean_difference": 0.075, "mean_absolute_difference_as_percent_of_the_mean_size": 4.6, "mean_absolute_difference_in_changes_between_members_as_percent_of_their_mean_size": 4.7}, "ωB97M-V against r²SCAN+rVV10": {"on_each_member's_sign": {"agree": 2, "disagree": 0}, "on_each_pair's_order": {"agree": 1, "disagree": 0}, "mean_difference": 0.095, "mean_absolute_difference_as_percent_of_the_mean_size": 5.9, "mean_absolute_difference_in_changes_between_members_as_percent_of_their_mean_size": 2.0}, "RPBE against r²SCAN+rVV10": {"on_each_member's_sign": {"agree": 2, "disagree": 0}, "on_each_pair's_order": {"agree": 1, "disagree": 0}, "mean_difference": 0.15, "mean_absolute_difference_as_percent_of_the_mean_size": 9.3, "mean_absolute_difference_in_changes_between_members_as_percent_of_their_mean_size": 20.3}}}]}